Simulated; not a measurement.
{"material": "Pbca HfO₂(001) on F-43m BeS(110)", "family": "junctions of semiconductors and insulators", "design": {"substrate": "BeS", "film": "HfO2 Pbca", "fit": 1}, "method": "One abrupt interface between two stoichiometric slabs in vacuum, at 0 K, with the film strained to the substrate. Indices are on the axes of each space group's standard setting. Each crystal was relaxed beforehand in r²SCAN+rVV10 in VASP. The learned potential PET-MAD ranked its faces and endings, and with D3 chose the arrangement, and but for magnetic metals and some other magnets set the film's thinning and inner displacements and each slab's far face, which DFT holds as they are. r²SCAN+rVV10 in our DFT code (PAW, 480 eV, dipole correction) relaxed up to 6 Å on each side of the interface, and the same atoms of each slab alone, for up to three pairs of endings. The values are those of the pair with the highest work of separation less the cost of its two cuts, which is the potential's less what the bare slabs gain in DFT. Band edges are those of the unstrained bulk crystals in HSE06, plus any spin–orbit shift from r²SCAN in VASP, lined up by the atoms' potentials in each slab's middle, and followed to the interface along any field there.", "check_against_measurements": {"summary": "The valence offsets were compared with published measurements on 103 pairs, whatever face was measured, and the conduction offsets on 40, many of them derived from measured gaps. They were 0.91 and 0.93 eV off (root mean square). Half of the valence offsets were within 0.38 eV, but 19 missed by over 1 eV, and the worst by 3.9 eV. Sorted afterwards, those with a face that is said to be made neutral by a partly filled plane, or with a warning of a field, did no better than predicting no change, and those with a gap of over 6 eV were about 1.2 eV off. The work and the dipole are unchecked. About a fifth of the library was added after this comparison: most of its magnets, ordered alloys and semimetals, every crystal of over 24 atoms, and those with Pr, Nd or a noble gas.", "properties": {"valence offset": {"bar": "missed, with a mean error in a change of 0.92 eV, against a bar of 0.35 and 1.76 for predicting no change", "least_change_taken_as_resolved": "0.95 eV"}, "conduction offset": {"bar": "missed, with a mean error in a change of 0.70 eV, against a bar of 0.35 and 1.42 for predicting no change", "least_change_taken_as_resolved": "0.95 eV"}}}, "known_limit": "Our DFT code often warns that a k-mesh, which is shifted off Γ, lacks the crystal's symmetry. For 107 bulk crystals with that warning, the HSE06 gaps were within 0.1 eV of VASP's. Its effect on the slabs is untested.", "warnings": ["Nothing tests how far the two crystals would react in time, or whether this interface could be grown. Other faces, endings or oxygen contents can give very different values."], "caution": "Some of these results are doubtful; see the notes after them.", "substrate": {"formula": "BeS", "space_group": "F-43m", "lattice_lengths_A": [4.865, 4.865, 4.865], "face": "(110)", "cells_in_the_ending": 1, "outer_planes_before_relaxing": "BeS, BeS at 1.7 Å", "on_the_relaxed_bare_face": "each element's outermost atom lies at a depth of 0.0 Å for S and 0.5 Å for Be", "hse06_gap_eV": 4.08, "r2scan_rvv10_gap_without_spin_orbit_coupling_eV": 3.53, "spin_orbit_coupling_included": false, "bare_ionisation_energy_eV": 7.18, "bare_electron_affinity_eV": 3.1}, "film": {"formula": "HfO2", "space_group": "Pbca", "lattice_lengths_A": [5.037, 9.968, 5.214], "face": "(001)", "cells_in_the_ending": 1, "outer_planes_before_relaxing": "O₂, O₂ at 0.6 Å, Hf₂ at 1.1 Å, Hf₂ at 1.4 Å (the cut goes through a plane of O₄, and leaves it partly filled, with O₂)", "on_the_relaxed_bare_face": "each element's outermost atom lies at a depth of 0.0 Å for O and 1.0 Å for Hf", "note": "The lattice lengths are the unstrained crystal's, and the bare levels the strained film's.", "hse06_gap_eV": 6.01, "r2scan_rvv10_gap_without_spin_orbit_coupling_eV": 4.88, "spin_orbit_coupling_included": true, "bare_ionisation_energy_eV": 9.19, "bare_electron_affinity_eV": 3.18}, "fit": "1 cell of HfO₂(001) on 3 of BeS(110), with [100] along [001], in 50.2 Å² and 150 atoms; the film is strained by +3.5% and −3.4% in the plane and −0.2% along its normal", "values": {"valence_offset_eV": -2.67, "conduction_offset_eV": -0.74, "work_of_separation_J_per_m2": 1.54, "shortest_distance_across_A": 1.56, "interface_dipole_eV": -0.66, "alignment": "staggered (type II), with the lower conduction edge in HfO₂ and the higher valence edge in BeS"}, "standard_errors": {}, "definitions": {"valence_offset_eV": "The film's valence edge less the substrate's.", "conduction_offset_eV": "The film's conduction edge less the substrate's.", "work_of_separation_J_per_m2": "The energy to part the interface into two relaxed slabs, with the film still strained.", "shortest_distance_across_A": "The shortest distance between an atom of the substrate and one of the film.", "interface_dipole_eV": "How far joining raises the film's levels against the substrate's, from where a common vacuum level puts them."}, "search": ["the learned potential PET-MAD, with D3's dispersion, relaxed 32 placings, and has a work of separation of 1.54 J/m² for this one", "BeS ends, before relaxing and in one cell of its face, in BeS, BeS at 1.7 Å", "HfO₂ ends, before relaxing and in one cell of its face, in O₂, O₂ at 0.6 Å, Hf₂ at 1.1 Å, Hf₂ at 1.4 Å (the cut goes through a plane of O₄, and leaves it partly filled, with O₂)"], "other_endings": [], "bonding": "shortest distance across 1.56 Å (O–Be, the film's atom first); contacts within 1.17 times their covalent radii and 0.7 Å of both atoms' shortest: O–Be 6.0 per nm² at 1.56–1.59 Å, Hf–S 8.0 per nm² at 2.67–3.17 Å", "structure": {"cell_A": [[0.0, 4.865, 0.0], [-10.32, 0.0, 0.0], [0.0, 0.0, 50.4]], "symbols": "Be S Be S Be S Be S Be S Be S Be S Be S Be S Be S Be S Be S Be S Be S Be S Be S Be S Be S Be S Be S Be S Be S Be S Be S Be S Be S Be S Be S Be S Be S Be S Be S Be S O O O O Hf Hf Hf Hf O O O O O O O O Hf Hf Hf Hf O O O O O O O O Hf Hf Hf Hf O O O O O O O O Hf Hf Hf Hf O O O O O O O O Hf Hf Hf Hf O O O O O O O O Hf Hf Hf Hf O O O O O O O O Hf Hf Hf Hf O O O O", "substrate_atoms": 66, "positions_from_the_learned_potential_A": [[-6.88, 4.53, 7.51], [-5.16, 3.59, 7.01], [-5.16, 2.43, 8.76], [-6.88, 1.22, 8.82], [-6.88, 4.86, 10.55], [-5.16, 3.64, 10.52], [-5.16, 2.43, 12.24], [-6.88, 1.22, 12.24], [-6.88, 0.0, 13.96], [-5.16, 3.65, 13.96], [-5.16, 2.43, 15.68], [-6.88, 1.22, 15.68], [-6.88, 0.0, 17.4], [-5.16, 3.65, 17.4], [-5.16, 2.43, 19.12], [-6.88, 1.22, 19.12], [-6.87, 4.85, 20.82], [-5.15, 3.66, 20.84], [-5.17, 2.52, 22.64], [-6.9, 1.28, 22.45], [-7.13, 0.09, 24.09], [-5.2, 3.99, 24.17], [-3.44, 4.53, 7.51], [-1.72, 3.59, 7.01], [-1.72, 2.43, 8.76], [-3.44, 1.22, 8.82], [-3.44, 4.86, 10.55], [-1.72, 3.64, 10.52], [-1.72, 2.43, 12.24], [-3.44, 1.22, 12.24], [-3.44, 0.0, 13.96], [-1.72, 3.65, 13.96], [-1.72, 2.43, 15.68], [-3.44, 1.22, 15.68], [-3.44, 0.0, 17.4], [-1.72, 3.65, 17.4], [-1.72, 2.43, 19.12], [-3.44, 1.22, 19.12], [-3.44, 0.02, 20.87], [-1.72, 3.64, 20.85], [-1.67, 2.36, 22.56], [-3.42, 1.27, 22.56], [-3.26, 0.03, 24.28], [-1.68, 3.48, 24.32], [-0.0, 4.53, 7.51], [-8.6, 3.59, 7.01], [-8.6, 2.43, 8.76], [-10.32, 1.22, 8.82], [-10.32, 4.86, 10.55], [-8.6, 3.64, 10.52], [-8.6, 2.43, 12.24], [0.0, 1.22, 12.24], [-10.32, 0.0, 13.96], [-8.6, 3.65, 13.96], [-8.6, 2.43, 15.68], [-10.32, 1.22, 15.68], [-10.32, 0.0, 17.4], [-8.6, 3.65, 17.4], [-8.6, 2.43, 19.12], [-10.32, 1.22, 19.12], [-0.01, 4.83, 20.81], [-8.61, 3.65, 20.82], [-8.64, 2.36, 22.51], [-10.31, 1.12, 22.52], [-10.27, 4.74, 24.25], [-8.62, 3.36, 24.31], [-7.9, 0.57, 43.39], [-2.75, 2.8, 43.38], [-5.0, 0.17, 43.14], [-10.16, 3.2, 43.14], [-9.14, 1.69, 42.36], [-3.98, 1.68, 42.36], [-6.61, 4.42, 42.2], [-1.45, 3.82, 42.2], [-0.55, 0.84, 41.76], [-5.71, 2.52, 41.76], [-8.06, 0.56, 40.87], [-2.9, 2.81, 40.87], [-8.06, 3.0, 41.12], [-2.9, 0.37, 41.12], [-0.45, 3.32, 40.43], [-5.61, 0.04, 40.42], [-6.69, 1.79, 39.91], [-1.53, 1.57, 39.91], [-9.07, 4.15, 39.55], [-3.91, 4.08, 39.55], [-4.9, 2.32, 39.05], [-10.06, 1.05, 39.05], [-7.68, 2.95, 38.5], [-2.52, 0.41, 38.5], [-7.62, 0.52, 38.32], [-2.46, 2.84, 38.32], [-4.87, 4.68, 37.74], [-10.03, 3.55, 37.74], [-9.07, 1.7, 37.27], [-3.91, 1.66, 37.27], [-6.67, 4.09, 36.93], [-1.51, 4.13, 36.93], [-0.54, 1.1, 36.46], [-5.71, 2.24, 36.46], [-8.08, 0.45, 35.85], [-2.92, 2.9, 35.85], [-8.09, 2.88, 35.75], [-2.92, 0.47, 35.75], [-0.55, 3.54, 35.14], [-5.71, 4.68, 35.13], [-6.67, 1.66, 34.67], [-1.51, 1.7, 34.67], [-9.07, 4.14, 34.33], [-3.91, 4.09, 34.33], [-4.87, 2.25, 33.86], [-10.03, 1.12, 33.86], [-7.65, 2.91, 33.25], [-2.5, 0.46, 33.25], [-7.65, 0.48, 33.15], [-2.5, 2.89, 33.15], [-4.87, 4.68, 32.53], [-10.03, 3.55, 32.53], [-9.07, 1.7, 32.07], [-3.91, 1.66, 32.07], [-6.67, 4.09, 31.72], [-1.51, 4.13, 31.72], [-0.54, 1.1, 31.26], [-5.71, 2.24, 31.26], [-8.13, 0.44, 30.62], [-2.88, 2.9, 30.62], [-8.08, 2.87, 30.48], [-2.91, 0.47, 30.61], [-0.51, 3.51, 29.9], [-5.71, 4.7, 29.95], [-6.67, 1.65, 29.45], [-1.49, 1.72, 29.49], [-9.03, 4.08, 29.01], [-3.91, 4.1, 29.19], [-4.82, 2.27, 28.81], [-10.27, 0.87, 28.27], [-7.6, 2.91, 27.94], [-2.53, 0.52, 28.19], [-7.7, 0.47, 27.98], [-2.5, 2.98, 27.77], [-4.87, 4.74, 27.43], [-10.0, 3.33, 27.24], [-8.9, 1.64, 26.65], [-3.97, 1.7, 26.95], [-6.48, 4.06, 26.54], [-1.33, 4.49, 26.75], [-0.01, 0.72, 25.59], [-5.66, 2.26, 26.27], [-7.51, 0.66, 25.49], [-2.86, 0.68, 25.64]], "relaxed_positions_A": [[-6.88, 4.53, 7.51], [-5.16, 3.59, 7.01], [-5.16, 2.43, 8.76], [-6.88, 1.22, 8.82], [-6.88, 4.86, 10.55], [-5.16, 3.64, 10.52], [-5.16, 2.43, 12.24], [-6.88, 1.22, 12.24], [-6.88, 0.0, 13.96], [-5.16, 3.65, 13.96], [-5.16, 2.43, 15.68], [-6.88, 1.22, 15.68], [-6.88, 0.0, 17.4], [-5.16, 3.65, 17.4], [-5.16, 2.43, 19.12], [-6.88, 1.22, 19.12], [-6.87, 4.85, 20.82], [-5.15, 3.66, 20.85], [-5.17, 2.51, 22.63], [-6.9, 1.27, 22.47], [-7.12, 0.09, 24.1], [-5.2, 3.97, 24.21], [-3.44, 4.53, 7.51], [-1.72, 3.59, 7.01], [-1.72, 2.43, 8.76], [-3.44, 1.22, 8.82], [-3.44, 4.86, 10.55], [-1.72, 3.64, 10.52], [-1.72, 2.43, 12.24], [-3.44, 1.22, 12.24], [-3.44, 0.0, 13.96], [-1.72, 3.65, 13.96], [-1.72, 2.43, 15.68], [-3.44, 1.22, 15.68], [-3.44, 0.0, 17.4], [-1.72, 3.65, 17.4], [-1.72, 2.43, 19.12], [-3.44, 1.22, 19.12], [-3.44, 0.02, 20.86], [-1.72, 3.63, 20.86], [-1.67, 2.36, 22.56], [-3.43, 1.27, 22.58], [-3.26, 0.05, 24.3], [-1.68, 3.48, 24.35], [-0.0, 4.53, 7.51], [-8.6, 3.59, 7.01], [-8.6, 2.43, 8.76], [-10.32, 1.22, 8.82], [-10.32, 4.86, 10.55], [-8.6, 3.64, 10.52], [-8.6, 2.43, 12.24], [0.0, 1.22, 12.24], [-10.32, 0.0, 13.96], [-8.6, 3.65, 13.96], [-8.6, 2.43, 15.68], [-10.32, 1.22, 15.68], [-10.32, 0.0, 17.4], [-8.6, 3.65, 17.4], [-8.6, 2.43, 19.12], [-10.32, 1.22, 19.12], [-0.01, 4.83, 20.81], [-8.61, 3.64, 20.84], [-8.64, 2.36, 22.52], [-10.31, 1.12, 22.54], [-10.28, 4.75, 24.27], [-8.63, 3.36, 24.34], [-7.91, 0.61, 43.39], [-2.75, 2.85, 43.39], [-5.0, 0.21, 43.15], [-10.16, 3.24, 43.15], [-9.14, 1.73, 42.37], [-3.98, 1.72, 42.37], [-6.61, 4.46, 42.2], [-1.45, 3.86, 42.2], [-0.55, 0.89, 41.77], [-5.71, 2.57, 41.77], [-8.06, 0.6, 40.88], [-2.9, 2.85, 40.88], [-8.06, 3.04, 41.13], [-2.9, 0.41, 41.12], [-0.45, 3.37, 40.43], [-5.61, 0.08, 40.43], [-6.69, 1.83, 39.92], [-1.53, 1.62, 39.92], [-9.07, 4.19, 39.56], [-3.91, 4.12, 39.56], [-4.9, 2.36, 39.05], [-10.06, 1.09, 39.06], [-7.68, 2.99, 38.5], [-2.52, 0.46, 38.5], [-7.62, 0.57, 38.33], [-2.46, 2.89, 38.33], [-4.87, 4.73, 37.75], [-10.03, 3.59, 37.75], [-9.07, 1.75, 37.28], [-3.91, 1.7, 37.28], [-6.67, 4.14, 36.94], [-1.51, 4.18, 36.94], [-0.55, 1.15, 36.47], [-5.71, 2.29, 36.47], [-8.09, 0.5, 35.86], [-2.92, 2.94, 35.85], [-8.09, 2.93, 35.76], [-2.92, 0.51, 35.76], [-0.55, 3.58, 35.15], [-5.71, 4.72, 35.14], [-6.67, 1.7, 34.68], [-1.51, 1.74, 34.68], [-9.07, 4.18, 34.33], [-3.91, 4.13, 34.33], [-4.87, 2.3, 33.87], [-10.03, 1.16, 33.87], [-7.65, 2.95, 33.25], [-2.5, 0.5, 33.25], [-7.65, 0.52, 33.16], [-2.5, 2.93, 33.15], [-4.87, 4.73, 32.54], [-10.03, 3.59, 32.54], [-9.07, 1.75, 32.08], [-3.91, 1.7, 32.08], [-6.67, 4.14, 31.73], [-1.51, 4.18, 31.73], [-0.55, 1.15, 31.26], [-5.71, 2.29, 31.27], [-8.13, 0.48, 30.64], [-2.88, 2.95, 30.65], [-8.09, 2.91, 30.49], [-2.92, 0.52, 30.62], [-0.52, 3.57, 29.91], [-5.73, 4.72, 29.95], [-6.67, 1.7, 29.45], [-1.49, 1.77, 29.49], [-9.04, 4.13, 29.02], [-3.91, 4.14, 29.21], [-4.8, 2.28, 28.85], [-10.28, 0.91, 28.29], [-7.62, 2.95, 27.97], [-2.55, 0.56, 28.21], [-7.7, 0.51, 27.98], [-2.5, 3.02, 27.81], [-4.86, 4.76, 27.44], [-10.01, 3.36, 27.27], [-8.89, 1.68, 26.63], [-3.97, 1.74, 26.96], [-6.48, 4.11, 26.56], [-1.33, 4.54, 26.77], [-0.01, 0.74, 25.62], [-5.71, 2.27, 26.36], [-7.52, 0.68, 25.49], [-2.87, 0.7, 25.67]], "largest_force_eV_per_A": 0.051}, "notes_on_the_results": {"warnings": ["HfO₂'s bare levels, and so the dipole, are those of its partly filled plane, and may be far from a real surface's. So may the line-up, where the crystals hardly bond.", "The joined cell has rearranged, moving an atom of O in HfO₂ by 2.2 Å, and another search could end elsewhere."]}, "run_times": ["structure search with the learned potential PET-MAD and D3 (150 atoms): 257 s on 16 vCPUs (AMD EPYC).", "r²SCAN+rVV10 potentials and edges of a bulk crystal in our DFT code, 2 runs (2 to 24 atoms): 4 to 12 s each on 16 vCPUs (AMD EPYC, Intel Xeon).", "HSE06 band edges of a bulk crystal in our DFT code (2 atoms): 6 s on 16 vCPUs (AMD EPYC).", "HSE06 band edges of a bulk crystal in our DFT code (24 atoms): 25 s on 60 vCPUs (AMD EPYC).", "r²SCAN+rVV10 relaxation of a slab in our DFT code, 3 runs (66 to 150 atoms): 29 to 1,102 s each on 16 vCPUs (AMD EPYC, Intel Xeon).", "r²SCAN+rVV10 single point of a slab in our DFT code, 3 runs (66 to 150 atoms): 35 to 314 s each on 16 vCPUs (AMD EPYC, Intel Xeon)."]}